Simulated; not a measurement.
{"step": "CH3CH2C(O)CHCHCHCH* → CH3CH2C(O)CHCHCCH* + H*", "face": "Mo(110)", "method": "r²SCAN+rVV10 single points in two plane-wave PAW programs, our DFT code and VASP 6.6.1 (at 600 eV, mostly on its GW or hard potentials, with real-space projectors and from a rough start in RPBE), on a saddle and the minima on its two sides, as rev-vdW-DF2 made them from a learned potential's path. They share the slab of 64 atoms, the k-mesh and the smearing. Both values are without spin, so that they can be compared. rev-vdW-DF2 found no moment at the saddle, though r²SCAN may have a lower, magnetic state. The minima needn't be the lowest states of the reactants and products, and a star marks what is adsorbed. This tests the programs, and says nothing of the functional's own error.", "bonded": {"before": "C to 3 Mo; C to 2 Mo (×2); H to 1 Mo; C to 1 Mo (×2); O to 3 Mo", "top": "C to 3 Mo; C to 2 Mo (×2); H to 1 Mo; C to 1 Mo (×2); O to 3 Mo", "after": "C to 3 Mo (×2); H to 3 Mo; C to 1 Mo (×2); C to 2 Mo; O to 3 Mo"}, "top_above_the_minimum_before_it_eV": {"our DFT code": 0.08, "VASP": 0.079, "difference": "0.001 eV, of values near zero"}, "top_above_the_minimum_after_it_eV": {"our DFT code": 1.109, "VASP": 1.109, "difference": "0.000 eV, 0.0% of their mean size"}, "run_times": ["r²SCAN+rVV10 single point on a slab in our DFT code, with a search for lower electronic states, 3 runs (81 atoms): 153 to 194 s each on 16 vCPUs (AMD EPYC)."]}